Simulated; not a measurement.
{"reaction": "WH2Cp2 + CH3SH → WH2(CH3S)Cp + CpH", "what": "Protolysis in the gas: the CH3S of CH3SH takes the place of Cp on W, and that leaves with its H.", "abbreviations": {"CpH": "cyclopentadiene, C5H6", "Cp": "cyclopentadienyl, C5H5"}, "about": "One reaction of two uncharged molecules in the gas. The first is a precursor for atomic layer or chemical vapour deposition, a fragment of one or the product of its earlier exchanges, and the other a co-reactant, etchant, by-product or radical that it may meet. Such reactions run where doses overlap, and are only analogues of those on a surface. The reaction was listed by rule, so the same pair may react faster in another way, and its molecules may never have been made. Each is taken as a monomer, though some, such as BH3 and many of Al's, dimerise. Formulas show which atoms are joined, and no multiple bonds.", "method": {"program": "PySCF 2.15.1, in Gaussian basis sets with density fitting. Elements beyond Kr have scalar-relativistic core potentials, and lighter ones no relativity.", "search": "The learned potential OrbMol-v2 searched each molecule's shapes, conformers and spins. It sought the path from random guesses with the bonds half made, and by drawing the free molecules together, and followed each saddle down on both sides. Isomers of one complex are taken to interconvert freely.", "structures": "The lowest few forms of each molecule and the lowest path's saddles were relaxed in ωB97X-D3(BJ), in def2-TZVP with def2-SVP on C and H. So were that path's intermediates, and the reactants' complex and the deepest one where the potential binds them by over 34 kJ/mol, in one whole spin. That functional also gave the harmonic vibrations (by finite differences), the dipoles, the Mayer bond orders and the Hirshfeld charges, whose free atoms are spherical, spin-restricted Hartree–Fock ones.", "energies": "Single points on those structures in def2-TZVPD, with no counterpoise correction. ωB97M-V is the main method, and each molecule has the spin that is lowest in it. Open shells are unrestricted, and so is a singlet saddle, pair's complex or molecule with a partly filled d shell, where ωB97X-D3(BJ) finds that lower. Those states were tested for stability only in that functional, from which the others start. The d⁰ molecules of Cr, Ru and Os were tested too, unless a doubt says otherwise, but are taken as open shells only where all four functionals prefer that by 8 kJ/mol or more, since exact exchange favours it. Other singlet molecules are restricted and untested. r²SCAN has no exact exchange, and usually puts barriers too low. Spin–orbit coupling is left out, but for the levels of free O, OH and halogen atoms, which are from separate first-order PBE0 runs in our DFT code.", "thermal_terms": "Ideal gases at 1 bar, of rigid rotors with unscaled harmonic vibrations, each in one conformer. The entropy of modes under about 100 cm⁻¹ is damped by Grimme's formula. All the methods share these terms.", "rates": "Transition-state theory from the free reactants over each saddle, with Eckart's tunnelling. That is in series with their meeting, as hard spheres 5 Å across, and with the products' parting, by detailed balance with such a meeting (or for a single product, with its falling apart at kT/h). They're forward rates, in the limit of high pressure, with any complex in a steady state. An error of 10 kJ/mol changes one eightfold at 300 °C. The shared entropies' error can be tenfold too, and isn't in the spread."}, "known_errors": ["Against measurements on small molecules, ωB97M-V missed three of our five marks. Its reaction enthalpies are off by 7 kJ/mol on average (8%) in 27 cases with no transition metal, which passed, and by 20 (24%) in 14 with one, which missed. Its 16 rates of abstraction are off threefold on average, which passed. Its 12 other rates are off twentyfold, and their changes between like cases by 106%, which missed. The worst are its only two of transition metals: Ti(NMe2)4 with NH3 is ten million times too slow, for no known reason, and Fe(CO)4 with H2, which changes spin, 20,000 times too fast. Its 20 activation energies are off by 7 kJ/mol (42%), which missed. In that order CCSD(T), which lacks that Ti case, is off by 6%, 16%, elevenfold, eightfold and 21%. Four more cases have no calculated rate. Nearly all the rates are of silanes and germanes, and none is of Mo, W, Ru, Rh or Ir, nor of an exchange between centres, a silylation, an addition to an oxo or a transfer of O.", "In 47 random cases with a rate, most of them small, a separate search from other random starts gave one over ten times higher in 1 (2%), by 300,000 times, and over ten times lower in 2.", "DFT refines only the potential's lowest saddle for a stage, unless that fails. "], "molecules": {"WH2Cp2": {"spin": "singlet", "reacting_bonds": ["W–C 2.22 Å, order 0.55; summed over that group's 5 donor atoms, 2.46"], "charges_e": ["W +0.17"], "dipole_D": 1.55, "symmetry_number": 2}, "CH3SH": {"spin": "singlet", "reacting_bonds": ["H–S 1.34 Å, order 0.98"], "dipole_D": 1.59, "symmetry_number": 1}, "WH2(CH3S)Cp": {"spin": "singlet", "reacting_bonds": ["W–S 2.28 Å, order 1.16"], "charges_e": ["W +0.19"], "dipole_D": 3.42, "symmetry_number": 1}, "CpH": {"spin": "singlet", "reacting_bonds": ["H–C 1.11 Å, order 0.92"], "dipole_D": 0.49, "symmetry_number": 2}}, "reaction_enthalpy_at_298_K_kJ_mol": {"ωB97M-V": 157.6, "PW6B95-D3(BJ)": 160.0, "PBE0-D3(BJ)": 156.3, "r²SCAN-D4": 145.8, "range": "14.2 kJ/mol, 9% of their mean size", "signs": "agree"}, "of_which_zero_point_kJ_mol": -0.3, "reaction_entropy_at_298_K_J_mol_K": 24.2, "ωB97M-V_reaction_free_energy_at_1_bar_kJ_mol": {"100 °C": 148.5, "200 °C": 146.1, "300 °C": 143.7, "400 °C": 141.3}, "paths": [{"whole_spin": "singlet", "tries": 208, "path": "The lowest found. A lower one may exist.", "stages": [{"saddle_between": "the reactants' complex and the products' complex, by descents on the potential, whose saddle is like this one", "imaginary_mode_cm-1": "1289i", "enthalpy_over_the_free_reactants_at_298_K_kJ_mol": {"ωB97M-V": 147.2, "PW6B95-D3(BJ)": 138.0, "PBE0-D3(BJ)": 114.8, "r²SCAN-D4": 105.7, "range": "41.5 kJ/mol, 33% of their mean size", "signs": "agree"}, "of_which_zero_point_kJ_mol": -3.3, "entropy_at_298_K_J_mol_K": -174.2, "parting": ["W–C 2.12 Å, order 0.72; summed over that group's 5 donor atoms, 2.17", "H–S 1.59 Å, order 0.49"], "forming": ["W–S 2.43 Å, order 0.81", "H–C 1.43 Å, order 0.42"], "charge_on_the_first_reactants_atoms_e": -0.03, "structure_Å": "W 0.00 0.00 0.00; C 1.48 0.94 -1.18; H 1.63 0.69 -2.23; C 0.85 2.18 -0.70; H 0.15 2.77 -1.28; C 1.63 2.71 0.36; H 1.51 3.72 0.77; C 2.49 1.73 0.87; H 3.41 1.94 1.42; C 2.26 0.53 -0.01; H 2.99 -0.28 -0.05; C 0.50 -1.91 -1.18; H 1.26 -1.91 -1.97; C -0.89 -1.68 -1.37; H -1.39 -1.49 -2.31; C -1.52 -1.77 -0.09; H -2.58 -1.62 0.11; C -0.53 -2.09 0.88; H -0.70 -2.22 1.94; C 0.72 -2.16 0.21; H 1.68 -2.38 0.68; H -0.85 0.56 -1.35; H -1.49 0.75 0.43; C -0.74 1.92 2.83; H -1.79 1.64 2.64; H -0.60 2.15 3.89; H -0.51 2.81 2.22; S 0.33 0.56 2.34; H 1.62 1.41 1.96"}], "lowest_complexes_found": [{"what": "the products' complex", "enthalpy_over_the_free_reactants_at_298_K_kJ_mol": {"ωB97M-V": 23.8, "PW6B95-D3(BJ)": 20.9, "PBE0-D3(BJ)": 10.0, "r²SCAN-D4": 12.7, "range": "13.8 kJ/mol, 82% of their mean size", "signs": "agree"}, "entropy_at_298_K_J_mol_K": -172.5, "parting": ["W–C 2.22 Å, order 0.60; summed over that group's 5 donor atoms, 2.41", "H–S 4.22 Å, order 0.00"], "forming": ["W–S 2.46 Å, order 1.02", "H–C 1.10 Å, order 0.95"], "charge_on_the_first_reactants_atoms_e": 0.2}]}], "rates": {"°C": [100, 200, 300, 400], "log10_rate_constant_cm3_per_molecule_and_s": {"ωB97M-V": [-36.1, -31.6, -28.6, -26.5], "PW6B95-D3(BJ)": [-34.9, -30.6, -27.8, -25.8], "PBE0-D3(BJ)": [-31.6, -28.0, -25.7, -24.0], "r²SCAN-D4": [-30.3, -27.0, -24.8, -23.3], "range": [5.8, 4.6, 3.8, 3.2]}, "ωB97M-V_log10_chance_per_collision": [-26.7, -22.2, -19.2, -17.1], "ωB97M-V_limited_at_300_°C_by": "a saddle", "ωB97M-V_tunnelling_factor_at_the_highest_saddle": [1.0, 1.0, 1.0, 1.0]}, "doubts": ["Some of these results are doubtful; see the notes after them."], "notes_on_the_results": {"doubts": ["On the potential the singlet saddle's descent towards the reactants stops in a strained form, about 131 kJ/mol over them. The way between the two wasn't sought, so the barrier may be higher."]}, "run_times": ["search over shapes, conformers and spins, with the learned potential OrbMol-v2, 4 runs (6 to 23 atoms): 18 to 240 s each on 4 vCPUs (AMD EPYC).", "ωB97X-D3(BJ) relaxations and vibrations, and single points in four functionals, in PySCF, 2 runs (18 to 23 atoms): 2,770 to 3,093 s each on 8 vCPUs (AMD EPYC, Intel Xeon).", "ωB97X-D3(BJ) relaxations and vibrations, and single points in four functionals, in PySCF, 2 runs (6 to 11 atoms): 39 to 154 s each on 4 vCPUs (AMD EPYC).", "search for a reaction's path, with the learned potential OrbMol-v2, 2 runs (29 atoms): 2,261 to 2,659 s each on 16 vCPUs (AMD EPYC).", "ωB97X-D3(BJ) saddle search and vibrations, and single points in four functionals, in PySCF (29 atoms): 2,489 s on 16 vCPUs (AMD EPYC).", "ωB97X-D3(BJ) relaxation of a complex, its vibrations, and single points in four functionals, in PySCF (29 atoms): 3,759 s on 16 vCPUs (Intel Xeon)."]}